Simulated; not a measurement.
{"material": "P4₁2₁2 SiO₂(001) on P4₂/mnm SnO₂(100)", "family": "junctions of semiconductors and insulators", "design": {"substrate": "SnO2", "film": "SiO2 P4_12_12", "fit": 1}, "method": "One abrupt interface between two stoichiometric slabs in vacuum, at 0 K, with the film strained to the substrate. Indices are on the axes of each space group's standard setting. Each crystal was relaxed beforehand in r²SCAN+rVV10 in VASP. The learned potential PET-MAD ranked its faces and endings, and with D3 chose the arrangement, and but for magnetic metals and some other magnets set the film's thinning and inner displacements and each slab's far face, which DFT holds as they are. r²SCAN+rVV10 in our DFT code (PAW, 480 eV, dipole correction) relaxed up to 6 Å on each side of the interface, and the same atoms of each slab alone, for up to three pairs of endings. The values are those of the pair with the highest work of separation less the cost of its two cuts, which is the potential's less what the bare slabs gain in DFT. Band edges are those of the unstrained bulk crystals in HSE06, plus any spin–orbit shift from r²SCAN in VASP, lined up by the atoms' potentials in each slab's middle, and followed to the interface along any field there.", "check_against_measurements": {"summary": "The valence offsets were compared with published measurements on 103 pairs, whatever face was measured, and the conduction offsets on 40, many of them derived from measured gaps. They were 0.91 and 0.93 eV off (root mean square). Half of the valence offsets were within 0.38 eV, but 19 missed by over 1 eV, and the worst by 3.9 eV. Sorted afterwards, those with a face that is said to be made neutral by a partly filled plane, or with a warning of a field, did no better than predicting no change, and those with a gap of over 6 eV were about 1.2 eV off. The work and the dipole are unchecked. About a fifth of the library was added after this comparison: most of its magnets, ordered alloys and semimetals, every crystal of over 24 atoms, and those with Pr, Nd or a noble gas.", "properties": {"valence offset": {"bar": "missed, with a mean error in a change of 0.92 eV, against a bar of 0.35 and 1.76 for predicting no change", "least_change_taken_as_resolved": "0.95 eV"}, "conduction offset": {"bar": "missed, with a mean error in a change of 0.70 eV, against a bar of 0.35 and 1.42 for predicting no change", "least_change_taken_as_resolved": "0.95 eV"}}}, "warnings": ["Nothing tests how far the two crystals would react in time, or whether this interface could be grown. Other faces, endings or oxygen contents can give very different values."], "caution": "Some of these results are doubtful; see the notes after them.", "substrate": {"formula": "SnO2", "space_group": "P4_2/mnm", "lattice_lengths_A": [4.752, 4.752, 3.205], "face": "(100)", "cells_in_the_ending": 1, "outer_planes_before_relaxing": "O, Sn at 0.9 Å, O at 1.8 Å, O at 2.4 Å", "on_the_relaxed_bare_face": "each element's outermost atom lies at a depth of 0.0 Å for O and 1.0 Å for Sn", "hse06_gap_eV": 2.85, "r2scan_rvv10_gap_without_spin_orbit_coupling_eV": 1.75, "spin_orbit_coupling_included": true, "bare_ionisation_energy_eV": 9.29, "bare_electron_affinity_eV": 6.44}, "film": {"formula": "SiO2", "space_group": "P4_12_12", "lattice_lengths_A": [4.954, 4.954, 6.855], "face": "(001)", "cells_in_the_ending": 1, "outer_planes_before_relaxing": "O, Si at 0.4 Å, O at 0.9 Å, O at 1.7 Å", "on_the_relaxed_bare_face": "each element's outermost atom lies at a depth of 0.0 Å for O and 1.1 Å for Si", "note": "The lattice lengths are the unstrained crystal's, and the bare levels the strained film's.", "hse06_gap_eV": 7.56, "r2scan_rvv10_gap_without_spin_orbit_coupling_eV": 6.27, "spin_orbit_coupling_included": false, "bare_ionisation_energy_eV": 12.99, "bare_electron_affinity_eV": 5.43}, "fit": "2 cells of SiO₂(001) on 3 of SnO₂(100), with [100] along [010], in 45.7 Å² and 138 atoms; the film is strained by −3.0% and −4.1% in the plane and +0.6% along its normal", "values": {"valence_offset_eV": 0.03, "conduction_offset_eV": 4.74, "work_of_separation_J_per_m2": 2.05, "shortest_distance_across_A": 1.67, "interface_dipole_eV": 3.73, "alignment": "between types I and II, as the two valence edges are nearly level"}, "standard_errors": {}, "definitions": {"valence_offset_eV": "The film's valence edge less the substrate's.", "conduction_offset_eV": "The film's conduction edge less the substrate's.", "work_of_separation_J_per_m2": "The energy to part the interface into two relaxed slabs, with the film still strained.", "shortest_distance_across_A": "The shortest distance between an atom of the substrate and one of the film.", "interface_dipole_eV": "How far joining raises the film's levels against the substrate's, from where a common vacuum level puts them."}, "search": ["the learned potential PET-MAD, with D3's dispersion, relaxed 32 placings of 2 pairs of endings, and has a work of separation of 1.91 J/m² for this one", "SnO₂ ends, before relaxing and in one cell of its face, in O, Sn at 0.9 Å, O at 1.8 Å, O at 2.4 Å", "SiO₂ ends, before relaxing and in one cell of its face, in O, Si at 0.4 Å, O at 0.9 Å, O at 1.7 Å", "SiO₂ is chiral, and the search may have laid it in either hand"], "other_endings": ["in the same DFT with SiO₂ ending in O, Si at 1.3 Å, O at 1.7 Å, O at 2.5 Å, which ranks 0.07 J/m² behind: valence offset −0.02 eV, conduction offset +4.68 eV, dipole +3.49 eV and work of separation 1.93 J/m², with a bare ionisation energy of 12.80 eV for SiO₂ and Si–O nearest across (its joined cell's furthest atom, of O, moved 2.39 Å; less sure, for states deep in a bare slab's gap, a rearranged joined cell and a rearranged bare slab)"], "bonding": "shortest distance across 1.67 Å (Si–O, the film's atom first); contacts within 1.17 times their covalent radii and 0.7 Å of both atoms' shortest: Si–O 2.2 per nm² at 1.67 Å, O–Sn 2.2 per nm² at 1.95 Å", "structure": {"cell_A": [[0.0, 4.752, 0.0], [-9.614, 0.0, 0.0], [0.0, 0.0, 51.2]], "symbols": "O Sn O O Sn O O Sn O O Sn O O Sn O O Sn O O Sn O O Sn O O Sn O O Sn O O Sn O O Sn O O Sn O O Sn O O Sn O O Sn O O Sn O O Sn O O Sn O O Sn O O Sn O O Sn O O Sn O O Sn O O Si O O Si O O Si O O Si O O Si O O Si O O Si O O Si O O Si O O Si O O Si O O Si O O Si O O Si O O Si O O Si O O Si O O Si O O Si O O Si O O Si O O Si O", "substrate_atoms": 72, "positions_from_the_learned_potential_A": [[-6.41, 1.73, 6.54], [-4.81, 2.32, 7.58], [-6.41, 3.43, 8.44], [-4.81, 0.97, 9.1], [-6.41, 0.01, 9.98], [-4.81, 3.82, 10.89], [-6.41, 1.45, 11.44], [-4.81, 2.38, 12.35], [-6.41, 3.3, 13.28], [-4.81, 0.92, 13.81], [-6.41, 0.0, 14.73], [-4.81, 3.83, 15.65], [-6.41, 1.45, 16.18], [-4.81, 2.38, 17.1], [-6.41, 3.3, 18.03], [-4.81, 0.92, 18.56], [-6.41, 0.0, 19.48], [-4.81, 3.85, 20.4], [-6.43, 1.46, 20.93], [-4.81, 2.35, 21.78], [-6.35, 3.22, 22.84], [-4.81, 0.81, 23.2], [-6.44, 0.05, 24.14], [-4.61, 0.31, 25.61], [-3.21, 1.73, 6.54], [-1.6, 2.32, 7.58], [-3.2, 3.43, 8.44], [-1.6, 0.97, 9.1], [-3.21, 0.01, 9.98], [-1.6, 3.82, 10.89], [-3.2, 1.45, 11.44], [-1.6, 2.38, 12.35], [-3.2, 3.3, 13.28], [-1.6, 0.92, 13.81], [-3.2, 0.0, 14.73], [-1.6, 3.83, 15.65], [-3.2, 1.45, 16.18], [-1.6, 2.38, 17.1], [-3.2, 3.3, 18.03], [-1.6, 0.92, 18.56], [-3.2, 0.0, 19.48], [-1.61, 3.84, 20.43], [-3.19, 1.46, 20.92], [-1.58, 2.39, 21.89], [-3.28, 3.23, 22.81], [-1.56, 0.95, 23.29], [-3.11, 0.02, 24.12], [-1.73, 3.77, 25.08], [-0.0, 1.73, 6.54], [-8.01, 2.32, 7.58], [-9.61, 3.43, 8.44], [-8.01, 0.97, 9.1], [-0.0, 0.01, 9.98], [-8.01, 3.82, 10.89], [-9.61, 1.45, 11.44], [-8.01, 2.38, 12.35], [0.0, 3.3, 13.28], [-8.01, 0.92, 13.81], [0.0, 0.0, 14.73], [-8.01, 3.83, 15.65], [0.0, 1.45, 16.18], [-8.01, 2.38, 17.1], [0.0, 3.3, 18.03], [-8.01, 0.92, 18.56], [0.0, 0.0, 19.48], [-8.0, 3.85, 20.43], [-9.61, 1.49, 20.91], [-8.03, 2.38, 21.88], [-9.59, 3.34, 22.79], [-8.05, 0.96, 23.33], [-9.59, 4.58, 24.45], [-7.79, 3.95, 25.26], [-2.6, 1.36, 44.66], [-3.02, 2.58, 43.88], [-9.3, 3.19, 43.73], [-2.13, 3.41, 42.83], [-0.58, 3.67, 42.46], [-0.35, 0.46, 42.08], [-0.18, 2.84, 41.12], [-9.58, 1.28, 40.74], [-3.23, 1.03, 40.35], [-0.83, 0.87, 39.46], [-2.37, 0.63, 39.04], [-2.59, 3.84, 38.64], [-2.75, 1.46, 37.72], [-2.98, 3.0, 37.31], [-9.32, 3.25, 36.9], [-2.11, 3.39, 36.01], [-0.57, 3.63, 35.6], [-0.36, 0.42, 35.19], [-0.19, 2.79, 34.27], [-9.58, 1.25, 33.86], [-3.24, 1.01, 33.45], [-0.83, 0.87, 32.56], [-2.37, 0.63, 32.15], [-2.74, 3.83, 31.85], [-2.65, 1.46, 30.81], [-3.03, 2.99, 30.5], [-9.27, 3.43, 29.99], [-2.17, 3.63, 29.31], [-0.66, 3.9, 28.81], [-0.48, 0.69, 28.41], [-0.53, 3.05, 27.46], [-0.97, 1.54, 27.1], [-2.61, 1.3, 27.0], [-7.41, 1.36, 44.66], [-7.83, 2.58, 43.88], [-4.5, 3.19, 43.73], [-6.94, 3.41, 42.83], [-5.38, 3.67, 42.46], [-5.16, 0.46, 42.08], [-4.99, 2.84, 41.12], [-4.77, 1.28, 40.74], [-8.04, 1.03, 40.35], [-5.64, 0.87, 39.46], [-7.18, 0.63, 39.04], [-7.39, 3.84, 38.64], [-7.56, 1.46, 37.72], [-7.78, 3.0, 37.31], [-4.51, 3.25, 36.9], [-6.92, 3.39, 36.01], [-5.38, 3.63, 35.6], [-5.16, 0.42, 35.19], [-5.0, 2.79, 34.27], [-4.77, 1.25, 33.86], [-8.05, 1.01, 33.45], [-5.64, 0.87, 32.56], [-7.18, 0.63, 32.15], [-7.33, 3.84, 31.7], [-7.61, 1.49, 30.84], [-7.76, 3.03, 30.36], [-4.56, 2.94, 30.01], [-6.87, 3.33, 29.04], [-5.3, 3.35, 28.63], [-4.75, 0.06, 28.24], [-4.99, 2.41, 27.34], [-4.2, 1.01, 27.06], [-0.17, 1.27, 25.76]], "relaxed_positions_A": [[-6.41, 1.73, 6.54], [-4.81, 2.32, 7.58], [-6.41, 3.43, 8.44], [-4.81, 0.97, 9.1], [-6.41, 0.01, 9.98], [-4.81, 3.82, 10.89], [-6.41, 1.45, 11.44], [-4.81, 2.38, 12.35], [-6.41, 3.3, 13.28], [-4.81, 0.92, 13.81], [-6.41, 0.0, 14.73], [-4.81, 3.83, 15.65], [-6.41, 1.45, 16.18], [-4.81, 2.38, 17.1], [-6.41, 3.3, 18.03], [-4.81, 0.92, 18.56], [-6.41, 0.0, 19.48], [-4.81, 3.84, 20.4], [-6.43, 1.46, 20.92], [-4.81, 2.35, 21.78], [-6.34, 3.23, 22.83], [-4.81, 0.82, 23.2], [-6.44, 0.04, 24.14], [-4.62, 0.29, 25.61], [-3.21, 1.73, 6.54], [-1.6, 2.32, 7.58], [-3.2, 3.43, 8.44], [-1.6, 0.97, 9.1], [-3.21, 0.01, 9.98], [-1.6, 3.82, 10.89], [-3.2, 1.45, 11.44], [-1.6, 2.38, 12.35], [-3.2, 3.3, 13.28], [-1.6, 0.92, 13.81], [-3.2, 0.0, 14.73], [-1.6, 3.83, 15.65], [-3.2, 1.45, 16.18], [-1.6, 2.38, 17.1], [-3.2, 3.3, 18.03], [-1.6, 0.92, 18.56], [-3.2, 0.0, 19.48], [-1.61, 3.84, 20.43], [-3.19, 1.46, 20.92], [-1.58, 2.39, 21.89], [-3.28, 3.24, 22.79], [-1.57, 0.95, 23.29], [-3.12, 0.02, 24.13], [-1.74, 3.75, 25.06], [-0.0, 1.73, 6.54], [-8.01, 2.32, 7.58], [-9.61, 3.43, 8.44], [-8.01, 0.97, 9.1], [-0.0, 0.01, 9.98], [-8.01, 3.82, 10.89], [-9.61, 1.45, 11.44], [-8.01, 2.38, 12.35], [0.0, 3.3, 13.28], [-8.01, 0.92, 13.81], [0.0, 0.0, 14.73], [-8.01, 3.83, 15.65], [0.0, 1.45, 16.18], [-8.01, 2.38, 17.1], [0.0, 3.3, 18.03], [-8.01, 0.92, 18.56], [0.0, 0.0, 19.48], [-8.0, 3.84, 20.42], [-9.61, 1.48, 20.91], [-8.03, 2.38, 21.88], [-9.59, 3.34, 22.78], [-8.04, 0.96, 23.33], [-9.59, 4.56, 24.45], [-7.79, 3.92, 25.24], [-2.59, 1.35, 44.63], [-3.01, 2.58, 43.85], [-9.29, 3.18, 43.7], [-2.12, 3.41, 42.81], [-0.57, 3.66, 42.44], [-0.34, 0.46, 42.06], [-0.17, 2.83, 41.1], [-9.57, 1.28, 40.72], [-3.22, 1.02, 40.32], [-0.82, 0.86, 39.43], [-2.36, 0.62, 39.02], [-2.57, 3.83, 38.61], [-2.74, 1.46, 37.69], [-2.96, 3.0, 37.29], [-9.31, 3.24, 36.88], [-2.1, 3.38, 35.98], [-0.56, 3.62, 35.57], [-0.34, 0.41, 35.16], [-0.18, 2.79, 34.25], [-9.57, 1.25, 33.84], [-3.23, 1.0, 33.43], [-0.82, 0.86, 32.54], [-2.36, 0.62, 32.12], [-2.72, 3.82, 31.82], [-2.64, 1.44, 30.78], [-3.02, 2.98, 30.48], [-9.28, 3.42, 29.96], [-2.18, 3.6, 29.27], [-0.67, 3.88, 28.78], [-0.49, 0.68, 28.39], [-0.52, 3.04, 27.43], [-0.97, 1.53, 27.08], [-2.61, 1.29, 26.95], [-7.4, 1.35, 44.63], [-7.82, 2.58, 43.85], [-4.49, 3.18, 43.7], [-6.92, 3.41, 42.81], [-5.37, 3.66, 42.44], [-5.15, 0.46, 42.06], [-4.97, 2.83, 41.1], [-4.76, 1.28, 40.72], [-8.03, 1.02, 40.32], [-5.63, 0.86, 39.43], [-7.17, 0.62, 39.02], [-7.38, 3.83, 38.61], [-7.55, 1.46, 37.69], [-7.77, 3.0, 37.29], [-4.5, 3.24, 36.88], [-6.91, 3.38, 35.98], [-5.37, 3.62, 35.57], [-5.15, 0.41, 35.16], [-4.99, 2.79, 34.25], [-4.76, 1.25, 33.84], [-8.03, 1.0, 33.43], [-5.63, 0.86, 32.54], [-7.17, 0.62, 32.12], [-7.33, 3.84, 31.67], [-7.6, 1.48, 30.81], [-7.76, 3.02, 30.34], [-4.56, 2.93, 30.0], [-6.86, 3.34, 29.02], [-5.3, 3.34, 28.62], [-4.73, 0.05, 28.23], [-4.99, 2.4, 27.33], [-4.2, 1.0, 27.05], [-0.15, 1.26, 25.75]], "largest_force_eV_per_A": 0.068}, "notes_on_the_results": {"warnings": ["Alone, the slab of SiO₂ has states deep in its gap, as a face that isn't fully reconstructed does. Its bare levels, the dipole and the work may therefore be far from a real surface's, and so may the line-up where the crystals hardly bond.", "The joined cell has rearranged, moving an atom of O in SnO₂ by 1.3 Å and an atom of O in SiO₂ by 1.9 Å, and another search could end elsewhere.", "Alone, the slab of SiO₂ has rearranged, moving an atom of O by 2.5 Å. Its bare levels are that slab's, and the work is measured against it."]}, "run_times": ["structure search with the learned potential PET-MAD and D3 (138 atoms): 364 s on 16 vCPUs (AMD EPYC).", "r²SCAN+rVV10 potentials and edges of a bulk crystal in our DFT code, 2 runs (6 to 12 atoms): 4 to 6 s each on 16 vCPUs (AMD EPYC, Intel Xeon).", "HSE06 band edges of a bulk crystal in our DFT code, 2 runs (6 to 12 atoms): 5 to 8 s each on 16 vCPUs (AMD EPYC).", "r²SCAN+rVV10 relaxation of a slab in our DFT code, 5 runs (66 to 138 atoms): 87 to 236 s each on 16 vCPUs (AMD EPYC).", "r²SCAN+rVV10 single point of a slab in our DFT code, 5 runs (66 to 138 atoms): 21 to 138 s each on 16 vCPUs (AMD EPYC, Intel Xeon)."]}